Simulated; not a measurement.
{"property": "how strain changes a point defect's energies", "host": "zinc-blende GaSb", "formula": "GaSb", "defect": "O on a site of Sb", "symbol": "O_Sb", "method": "Plane-wave PAW DFT, in a supercell of 256 sites with one k-point away from Γ, Gaussian smearing of 0.01 eV and no symmetry, at 0 K and without vibrations, dispersion or spin–orbit coupling. Each charge starts from its own lowest site, structure and spin, which a search of many sites, rebonded shapes and random moves had found in r²SCAN and HSE06, without strain. HSE06 relaxed the atoms to 0.005 eV/Å without strain, and to 0.01 at each strain of the series. DD-r²SCAN and r²SCAN each moved the atoms again, without strain. Each method has its own lattice and elastic constants, and its cutoff's middle is 510 eV in HSE06, 570 eV in DD-r²SCAN and 570 eV in r²SCAN. DD-r²SCAN is a dielectric-dependent global hybrid on r²SCAN, whose 6.5% of exact exchange is the inverse of r²SCAN's optical permittivity. Each relaxed cell was searched for lower electronic states. A strained one starts from the unstrained structure and magnetic order, so another form may come lower under strain. Dipoles come from the stress less the perfect supercell's, averaged over the defect's own symmetry. Charged formation energies have Kumagai and Oba's correction, with r²SCAN's static permittivity and its slope in the strain. Their dipoles take the band edge's own slope, in place of the program's estimated offset.", "known_error": "Against measurements, and as a share of their mean size, HSE06 missed the volumes of 12 dopants in Si, Ge, GaAs and diamond by 20% on average, the pressure shifts of 16 levels in Si, Ge, GaAs and InP by 19%, and the traceless dipoles of 6 defects in Si and diamond by 26%, with every clear sign right. Most of those levels' shifts are largely the band's own. No other host was checked, and so no oxide or nitride.", "definitions": "Strain and stress are positive in tension. The conventional cell's a lies along x and its b in the plane of x and y, and tensors are listed as xx, yy, zz, yz, xz and xy. The elastic dipole is minus the formation energy's slope in the strain, with the atoms' chemical potentials fixed. The relaxation volume is that energy's slope in the pressure, where 1 Å³ is 6.24 meV/GPa. It's the crystal's change of volume at a fixed number of sites. An atom's listed neighbours are only its nearest, and may leave out bonds that are over about a tenth longer. A charged defect's values depend on where its electrons go, and have the Fermi level tied to the valence band's top unless they name the conduction band. Where a strain splits either edge, dipoles and slopes take its mean, while the series takes the highest valence state and the lowest conduction one. Under biaxial strain the crystal is a film on the named plane with a free face, and under uniaxial stress a bar along the named direction with free sides, both by linear elasticity. Slopes are for the printed orientation under each equivalent plane or direction. The series takes at each sign the one that lowers the energy most, as if the defect could turn.", "notes": ["By the search it can also take the charge -1, at which it wasn't strained."], "host_crystal": {"space_group": "F-43m", "a_b_c_Å": {"HSE06": [6.141, 6.141, 6.141], "DD-r²SCAN": [6.122, 6.122, 6.122], "r²SCAN": [6.132, 6.132, 6.132]}, "volume_per_atom_Å3": {"HSE06": 28.94, "DD-r²SCAN": 28.68, "r²SCAN": 28.82}, "bulk_modulus_GPa": {"HSE06": 54, "DD-r²SCAN": 55, "r²SCAN": 54}, "elastic_constants_in_HSE06_GPa": {"C11": 87, "C12": 37, "C44": 44}, "band_gap_eV": {"HSE06": 0.73, "DD-r²SCAN": 0.73, "r²SCAN": 0.42}, "gap_under_pressure_meV_per_GPa": {"HSE06": 152.6, "DD-r²SCAN": 144.9, "r²SCAN": 141.1}, "dipole_to_add_per_unit_charge_for_the_conduction_band_in_HSE06_eV": [8.2, 8.2, 8.2, 0.0, 0.0, 0.0]}, "states": [{"charge": 1, "net_spin_μB": 0, "structure_in_HSE06": {"point_group_within_0.04_Å": "3m", "in_words": "One O has 3 Ga at 2.02 Å, and lies 0.66 Å from a site of Sb, which in the perfect crystal has 4 neighbours at a mean 2.66 Å. The host's other largest moves are Ga by 0.57 Å, Ga by 0.51 Å, Ga by 0.51 Å and Ga by 0.51 Å.", "nearest_atoms_Å": ["O 0.00 0.00 0.00", "Ga 0.98 -0.98 -1.47", "Ga -1.47 -0.98 0.98", "Ga 0.98 1.47 0.98", "Ga -2.25 2.25 -2.25"]}, "Bader_charges_and_volumes_in_HSE06": "O -1.31 e and 19.0 Å³; the perfect host's Ga +0.44 e and 20.6 Å³; the perfect host's Sb -0.44 e and 37.3 Å³", "elastic_dipole_eV": {"HSE06": [-7.4, -7.4, -7.4, -4.4, 4.4, -4.4], "DD-r²SCAN": [-7.6, -7.6, -7.6, -4.2, 4.2, -4.2], "r²SCAN": [-7.3, -7.3, -7.3, -4.0, 4.0, -4.0]}, "relaxation_volume_Å3": {"HSE06": -22.1, "DD-r²SCAN": -21.9, "r²SCAN": -21.8}, "relaxation_volume_with_the_Fermi_level_at_the_conduction_band_Å3": {"HSE06": 2.3, "DD-r²SCAN": 1.3, "r²SCAN": 0.8}, "slopes_of_the_formation_energy": {"meV_per_%_of_biaxial_strain": {"(0 0 1), (0 1 0), (1 0 0)": {"HSE06": 86, "DD-r²SCAN": 87, "r²SCAN": 84}}, "meV_per_%_of_strain_under_uniaxial_stress": {"[1 1 0], [1 0 -1], [0 1 1]": {"HSE06": 86, "DD-r²SCAN": 85, "r²SCAN": 82}, "[1 -1 0], [0 1 -1], [1 0 1]": {"HSE06": -3, "DD-r²SCAN": -1, "r²SCAN": -1}}}}], "agreement_of_the_methods": "Each of the defect's volumes and slopes has 3 methods. Of the 4 that aren't close to zero, they agree on every sign, and their range is a median 4% of the largest size.", "series_in_HSE06": {"hydrostatic_pressure": {"volume_change_%": [-1.5, 0.0, 1.5], "pressure_GPa": [0.83, 0.0, -0.77], "band_gap_eV": [0.858, 0.734, 0.611], "charge_+1": {"change_in_formation_energy_meV": [-116, 0, 107], "the_same_at_the_conduction_band_meV": [8, 0, -16], "mean_distance_from_O_to_its_3_nearest_Ga_Å": [2.011, 2.018, 2.026]}}, "biaxial_strain_on_(0 0 1)_unless_another_is_named": {"strain_%": [-2.0, -1.0, 0.0, 1.0, 2.0], "stress_GPa": [-2.0, -0.96, 0.0, 0.9, 1.73], "volume_change_per_unit_strain": 1.16, "band_gap_eV": [0.836, 0.788, 0.734, 0.565, 0.399], "rise_of_the_valence_top_beyond_its_mean_slope_meV": [83, 40, 0, 73, 143], "what_spin–orbit_coupling_would_add_to_that_rise_meV": [4, 1, 0, -34, -59], "charge_+1": {"change_in_formation_energy_meV": [-124, -54, 0, 151, 282], "the_same_at_the_conduction_band_meV": [-22, -1, 0, -18, -53], "mean_distance_from_O_to_its_3_nearest_Ga_Å": [2.006, 2.012, 2.018, 2.024, 2.03]}}, "uniaxial_stress_along_[1 1 0]_unless_another_is_named": {"strain_%": [-1.0, 0.0, 1.0], "stress_GPa": [-0.93, 0.0, 0.88], "volume_change_per_unit_strain": 0.56, "band_gap_eV": [0.717, 0.734, 0.654], "rise_of_the_valence_top_beyond_its_mean_slope_meV": [61, 0, 34], "what_spin–orbit_coupling_would_add_to_that_rise_meV": [-27, 0, -6], "charge_+1": {"direction": ["[1 1 0]", null, "[1 -1 0]"], "change_in_formation_energy_meV": [-28, 0, 25], "the_same_at_the_conduction_band_meV": [-46, 0, -55], "mean_distance_from_O_to_its_3_nearest_Ga_Å": [2.013, 2.018, 2.018]}}}, "run_times": ["HSE06 relaxation and search for lower states of the perfect supercell, in the DFT code (256 atoms): 140 s on one H200.", "HSE06 relaxation and search for lower states, in the DFT code (256 atoms): 177 s on one H100.", "HSE06 relaxations and searches for lower states under strain of the perfect supercell, in the DFT code, 4 runs (256 atoms): 261 to 527 s each on one H200.", "HSE06 relaxations and searches for lower states under strain, in the DFT code (256 atoms): 1,362 s on one H100.", "DD-r²SCAN relaxation and search for lower states of the perfect supercell, in the DFT code (256 atoms): 174 s on one H200.", "DD-r²SCAN relaxation and search for lower states, in the DFT code (256 atoms): 205 s on one H100.", "r²SCAN relaxation and search for lower states of the perfect supercell, in the DFT code (256 atoms): 449 s on 32 vCPUs (AMD EPYC).", "r²SCAN relaxation and search for lower states, in the DFT code (256 atoms): 905 s on 32 vCPUs (Intel Xeon)."]}